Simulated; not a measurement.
{"subject": "Segregation of Sc to the Σ5 (210)[001] symmetric tilt boundary of Rh (fcc)", "series": ["Guests at the Σ5 (210)[001] symmetric tilt boundary of Rh (fcc), in which the guest changes", "Sc at the grain boundaries of Rh (fcc), in which the boundary changes", "Sc at the Σ5 (210)[001] symmetric tilt boundary of fcc metals, in which the host changes"], "method": "Plane-wave PAW r²SCAN in our DFT code, at a cutoff of 450 eV, with no spin–orbit coupling, zero-point energy or entropy. The periodic cell has 150 sites and one guest for every 0.81 nm² of the boundary, 8.5 Å from its images. Its size is fixed, and its second boundary, whose atoms are held, is 13.1 Å away. The learned potential PET-MAD proposed forms at the boundary from 24 starts. r²SCAN relaxed 6 of those forms, mostly the likeliest to be lowest. The perfect crystal, in a cell of 108 sites, was searched likewise. The starts had the guest both on sites and in holes, and an atom that it replaces goes to the perfect crystal. A guest beside a vacancy wasn't tried, and a large one may lie lower there. Relaxations ran to 0.015 eV/Å, looser than the program's default, on 5 k-points with a Gaussian smearing of 0.25 eV. Each energy is a single point on 25 k-points, at a smearing of 0.15 eV, with a search for lower electronic states, extrapolated to no smearing. In those the program solves a few k-points and interpolates to the rest, which isn't its default, and the search's trials take a coarser mesh. The other cells' meshes are about as dense. The other methods are such single points on r²SCAN's lowest structures, scaled to their own volume of Rh: PBEsol (360 eV, lengths × 0.9943) and RPBE (360 eV, lengths × 1.0142). Neighbours are an element's atoms up to 1.25 times as far as its nearest. A segregation energy is a form's energy less that of the guest's lowest form in the perfect crystal, so a negative one means that the boundary binds it. Whether the guest would dissolve or precipitate isn't tested.", "known_errors": "In our tests on 14 cases in metals, twice the area moved the lowest segregation energy by 0.04 eV on average (6% of the mean size, and at most 0.20 eV), and the change in the work of separation by 0.05 eV on average (5% of the mean size, and at most 0.39 eV). Harder searches on other potentials found a form over 0.05 eV lower, in the bulk or at the boundary, in none of 40 random cases, and on the faces in 1 of 40.", "lab_check": "This sort missed its lab check, of segregation energies in metals. Differences between guests' enthalpies in one metal were off by 0.43 eV, or 139% of their measured size. The median of three of our higher-energy boundaries stood for a polycrystal. Ours is the lowest site's energy at 0 K, while a measurement is made hot, and averages over many sites.", "clean_boundary": {"method": "r²SCAN", "crystal": "fcc", "sigma": 5, "disorientation_deg": 36.87, "energy_J_m2": 1.457, "excess_volume_A": 0.38, "work_of_separation_J_m2": 4.15, "roomiest_hole_radius_A": 2.2, "roomiest_hole_radius_in_the_bulk_A": 1.9, "repeat_in_coincidence_cells": 1, "found_by": "A search of 1,798 trials on interatomic potentials, ranked by the learned PET-MAD, varied the grains' slide, the boundary's number of atoms and its repeat, at the crystal's composition. r²SCAN relaxed the lowest candidates, and this is the lowest of those that ended soundly, or the simplest that ties with it."}, "in_the_perfect_crystal": [{"form": "in place of Rh", "r²SCAN": {"site_without_the_guest": {"neighbours": "12 Rh at a mean 2.69 Å", "Voronoi_volume_A3": 13.7}, "guest_to_neighbours_A": {"Rh": [2.71, 2.71, 2.71, 2.71, 2.71, 2.71, 2.71, 2.71, 2.71, 2.71, 2.71, 2.71]}, "guest_Voronoi_volume_A3": 14.1, "largest_move_of_the_host_A": 0.03, "guest_Bader_charge_e": 1.57}}], "at_the_boundary": [{"form": "in place of Rh, on the plane (the roomiest site)", "such_places_per_nm2": 6.19, "r²SCAN": {"site_without_the_guest": {"neighbours": "12 Rh at a mean 2.81 Å", "Voronoi_volume_A3": 16.2}, "guest_to_neighbours_A": {"Rh": [2.81, 2.81, 2.82, 2.82, 2.83, 2.83, 2.84, 2.85, 2.85, 2.86, 2.86, 2.87]}, "guest_Voronoi_volume_A3": 16.8, "largest_move_of_the_host_A": 0.06, "guest_Bader_charge_e": 1.63, "segregation_energy_eV": -0.55}}, {"form": "in place of Rh, 1.8 Å from the plane", "such_places_per_nm2": 6.19, "r²SCAN": {"site_without_the_guest": {"neighbours": "11 Rh at a mean 2.71 Å", "Voronoi_volume_A3": 15.0}, "guest_off_that_site_A": 0.38, "guest_to_neighbours_A": {"Rh": [2.67, 2.67, 2.67, 2.7, 2.7, 2.82, 2.85, 2.85, 2.96, 2.97, 3.08, 3.26]}, "guest_Voronoi_volume_A3": 16.3, "largest_move_of_the_host_A": 0.14, "guest_Bader_charge_e": 1.62, "segregation_energy_eV": -0.54}}, {"form": "in place of Rh, 1.9 Å from the plane", "such_places_per_nm2": 6.19, "r²SCAN": {"site_without_the_guest": {"neighbours": "11 Rh at a mean 2.70 Å", "Voronoi_volume_A3": 15.0}, "guest_off_that_site_A": 0.36, "guest_to_neighbours_A": {"Rh": [2.67, 2.67, 2.68, 2.69, 2.69, 2.81, 2.85, 2.85, 2.95, 2.95, 3.06, 3.28]}, "guest_Voronoi_volume_A3": 16.2, "largest_move_of_the_host_A": 0.15, "guest_Bader_charge_e": 1.62, "segregation_energy_eV": -0.49}}, {"form": "in place of Rh, 2.8 Å from the plane", "such_places_per_nm2": 6.19, "r²SCAN": {"site_without_the_guest": {"neighbours": "12 Rh at a mean 2.69 Å", "Voronoi_volume_A3": 13.8}, "guest_to_neighbours_A": {"Rh": [2.62, 2.63, 2.7, 2.7, 2.71, 2.74, 2.75, 2.75, 2.77, 2.77, 2.8, 2.87]}, "guest_Voronoi_volume_A3": 14.5, "largest_move_of_the_host_A": 0.1, "guest_Bader_charge_e": 1.58, "segregation_energy_eV": -0.15}}, {"form": "in place of Rh, 2.7 Å from the plane (the tightest site)", "such_places_per_nm2": 6.19, "r²SCAN": {"site_without_the_guest": {"neighbours": "12 Rh at a mean 2.69 Å", "Voronoi_volume_A3": 13.7}, "guest_to_neighbours_A": {"Rh": [2.62, 2.62, 2.7, 2.7, 2.71, 2.75, 2.75, 2.75, 2.77, 2.77, 2.8, 2.86]}, "guest_Voronoi_volume_A3": 14.4, "largest_move_of_the_host_A": 0.12, "guest_Bader_charge_e": 1.58, "segregation_energy_eV": -0.14}}, {"form": "in place of Rh, 3.6 Å from the plane", "such_places_per_nm2": 6.19, "r²SCAN": {"site_without_the_guest": {"neighbours": "12 Rh at a mean 2.68 Å", "Voronoi_volume_A3": 13.7}, "guest_to_neighbours_A": {"Rh": [2.62, 2.68, 2.68, 2.69, 2.7, 2.71, 2.71, 2.74, 2.74, 2.74, 2.77, 2.77]}, "guest_Voronoi_volume_A3": 14.1, "largest_move_of_the_host_A": 0.06, "guest_Bader_charge_e": 1.57, "segregation_energy_eV": 0.0}}], "lowest_form": {"segregation_energy_eV": {"r²SCAN": -0.55, "PBEsol": -0.63, "RPBE": -0.56}, "agreement": "The methods agree on the sign. In r²SCAN, PBEsol and RPBE the boundary binds the guest. They span 0.08 eV, or 13% of the largest.", "second_code": "On the same structures and the relaxations' k-points, VASP's r²SCAN differs from our DFT code's by +0.000 eV, or 0.0% of the value."}, "cohesion": {"method": "The cell is parted at the weakest cut that was found for the clean boundary (others may be as weak) by 13 Å of vacuum, with a dipole correction, and relaxed. The change in the work of separation is the guest's energy on the faces less that in its lowest form at the boundary (Rice and Wang's measure), so a positive one strengthens it and a negative one embrittles it. This is ideal brittle parting, with no plasticity, and it matters only as far as the guest gathers there. r²SCAN relaxed 3 of the potential's forms on the faces.", "lab_check": "This sort passed its lab check, of the sign of a guest's effect on cohesion in metals. Most of those measurements are loose, and the size of the change is unchecked.", "doubts": ["Some of these results are doubtful; see the notes after them."], "with_the_guest_in_its_lowest_form_on_or_just_under_either_face": {"form": "in place of Rh, 0.2 Å beyond the outermost plane of a face", "r²SCAN": {"site_without_the_guest": {"neighbours": "6 Rh at a mean 2.62 Å"}, "guest_to_neighbours_A": {"Rh": [2.65, 2.65, 2.68, 2.71, 2.72, 2.8]}, "largest_move_of_the_host_A": 0.07, "guest_Bader_charge_e": 1.54, "change_in_work_function_eV": -0.45, "segregation_energy_eV": -0.86}, "change_in_work_of_separation_eV_per_guest": {"r²SCAN": -0.31, "PBEsol": -0.48, "RPBE": -0.13}, "at_this_coverage": {"r²SCAN": {"J_m2": -0.06, "percent_of_the_clean_work": -1.5}}, "agreement": "The methods agree on the sign. In r²SCAN, PBEsol and RPBE it lowers the work of separation of the boundary. They span 0.35 eV, or 73% of the largest."}, "with_the_guest_left_where_that_cut_finds_it": "the same form", "notes_on_the_results": {"doubts": ["In r²SCAN, on the faces, the cell without the guest is magnetic, which may be an artefact."]}}, "structure": {"about": "The lowest form at the boundary, relaxed in r²SCAN, in Å, from the guest outwards. The boundary is normal to z.", "cell": [[9.502, -4.249, 0.0], [0.0, 8.498, 0.0], [0.0, 0.0, 26.248]], "atoms": "Sc 0.00 0.00 0.00; Rh -1.91 -0.84 -1.88; Rh 1.91 -0.84 -1.88; Rh -1.91 -0.87 1.88; Rh 1.91 -0.87 1.88; Rh 1.94 1.68 1.20; Rh -1.94 1.68 1.20; Rh 0.00 -2.57 -1.19; Rh 1.94 1.72 -1.19; Rh -1.94 1.72 -1.19; Rh 0.00 0.85 2.73; Rh 0.00 0.89 -2.72; Rh 0.00 -2.61 1.19; Rh -3.77 0.00 0.01; Rh 3.77 0.00 0.01; Rh 0.00 3.35 1.83; Rh 0.00 3.38 -1.83; Rh 0.00 -1.64 -3.61; Rh 0.00 -1.68 3.61; Rh -1.91 4.25 0.01; Rh 1.91 -4.25 0.01; Rh 3.80 -2.54 -1.19; Rh -3.81 -2.54 -1.19; Rh 1.90 -3.38 -2.74; Rh -1.90 -3.38 -2.74; Rh 3.80 -2.58 1.19; Rh 3.80 0.83 2.75; Rh -3.80 0.83 2.75; Rh 3.80 0.87 -2.75; Rh 1.90 -3.42 2.74; Rh -3.80 0.87 -2.75; Rh 1.90 0.04 -4.43; Rh -1.90 0.04 -4.43; Rh -1.90 -0.01 4.43; Rh 1.90 0.00 4.43; Rh 1.90 2.56 3.63; Rh -1.90 2.56 3.63; Rh 1.90 2.60 -3.63; Rh -1.90 2.60 -3.63; Rh -3.83 3.41 1.85; Rh -3.83 3.44 -1.85; Rh 3.82 -1.66 -3.65; Rh -3.82 -1.66 -3.65; Rh 3.82 -1.70 3.65; Rh -3.82 -1.70 3.65; Rh 0.00 1.71 5.32; Rh 0.00 1.75 -5.31; Rh -1.90 5.08 2.74; Rh 0.00 -4.21 -4.42; Rh 0.00 4.24 4.42; Rh 1.90 -2.51 -5.29; Rh -1.90 -2.51 -5.29; Rh 1.90 -2.55 5.29; Rh -1.90 -2.55 5.29; Rh 0.00 -0.81 -6.17; Rh 0.00 -0.85 6.17; Rh 3.83 -5.06 -1.85; Rh 3.83 -5.09 1.85; Rh 3.80 1.70 5.30; Rh -3.80 1.69 5.30; Rh 3.80 1.74 -5.30; Rh -3.80 1.74 -5.30; Rh -3.81 5.91 1.19; Rh 3.80 -4.21 -4.44; Rh -3.80 4.24 4.44; Rh 3.80 -4.26 4.44; Rh -3.80 4.29 -4.44; Rh -1.90 0.83 6.96; Rh 1.90 0.83 6.97; Rh 1.90 0.88 -6.97; Rh -1.90 0.88 -6.97; Rh 3.80 -0.81 -6.18; Rh -3.80 -0.81 -6.18; Rh 1.90 3.39 6.18; Rh -1.90 3.39 6.18; Rh 3.80 -0.86 6.18; Rh -3.80 -0.86 6.18; Rh -1.90 3.44 -6.18; Rh 0.00 -3.37 -6.96; Rh 0.00 -3.42 6.96; Rh 1.90 -5.06 -6.18; Rh 1.90 -1.67 -7.84; Rh -1.90 -1.67 -7.84; Rh 0.00 2.53 7.84; Rh 1.90 -1.72 7.84; Rh 0.00 2.58 -7.84; Rh -1.90 -1.72 7.84; Rh 3.80 -3.37 -6.97; Rh 3.80 -3.42 6.97; Rh 0.00 0.03 -8.71; Rh 0.00 -0.02 8.72; Rh -3.80 2.53 7.85; Rh 3.80 2.53 7.85; Rh -3.80 2.58 -7.84; Rh -3.80 5.08 6.97; Rh -3.80 5.13 -6.97; Rh 3.80 0.03 -8.71; Rh -3.80 0.03 -8.71; Rh 3.80 -0.02 8.71; Rh -3.80 -0.02 8.71; Rh -1.90 1.66 9.51; Rh 0.00 -2.53 -9.51; Rh 1.90 1.66 9.51; Rh 1.90 1.72 -9.51; Rh -1.90 1.72 -9.51; Rh 0.00 -2.59 9.51; Rh 1.90 -4.22 -8.71; Rh -1.90 4.23 8.71; Rh 1.90 -4.27 8.71; Rh -1.90 4.28 -8.71; Rh 3.80 -5.92 -7.84; Rh 3.80 -2.53 -9.51; Rh -3.80 -2.53 -9.51; Rh 3.80 -2.59 9.51; Rh 1.90 -0.81 -10.39; Rh -1.90 -0.81 -10.39; Rh 1.90 -0.86 10.40; Rh -1.90 -0.86 10.40; Rh 0.00 3.39 10.39; Rh 0.00 3.44 -10.39; Rh 0.00 0.84 11.30; Rh 0.00 0.89 -11.29; Rh -3.80 3.39 10.40; Rh -3.80 3.44 -10.39; Rh -3.80 5.91 9.51; Rh 1.90 -3.36 -11.29; Rh -1.90 -3.36 -11.29; Rh 3.80 0.84 11.30; Rh -3.80 0.84 11.30; Rh 3.80 0.89 -11.29; Rh -3.80 0.89 -11.29; Rh 1.90 -3.41 11.30; Rh 0.00 -1.63 -11.94; Rh 0.00 -1.70 11.94; Rh 3.80 -5.06 -10.39; Rh 3.80 -5.11 10.40; Rh 1.90 2.55 11.94; Rh -1.90 2.55 11.94; Rh 1.90 2.62 -11.94; Rh -1.90 2.62 -11.94; Rh -1.90 5.09 11.30; Rh 3.80 -1.63 -11.94; Rh -3.80 -1.63 -11.94; Rh 3.80 -1.70 11.94; Rh -3.80 -1.70 11.94; Rh 1.90 0.03 -13.12; Rh -1.90 0.03 -13.12; Rh 0.00 -4.22 -13.12; Rh 3.80 -4.22 -13.12; Rh -3.80 4.28 -13.12"}, "run_times": ["relaxations with the learned potential PET-MAD, which propose the guest's sites, 3 runs (108 to 150 atoms): 88 to 164 s each on 16 vCPUs (AMD EPYC, Intel Xeon).", "r²SCAN relaxation in our DFT code, 3 runs (108 to 109 atoms): 100 to 344 s each on 8 vCPUs (AMD EPYC).", "r²SCAN single point, with a search for lower electronic states, in our DFT code, 7 runs (108 to 150 atoms): 33 to 272 s each on one H200.", "r²SCAN single point, with a search for lower electronic states, in our DFT code, 4 runs (108 to 150 atoms): 34 to 241 s each on one H100.", "PBEsol stresses of the perfect crystal, for its lattice, in our DFT code (1 atoms): 6 s on 16 vCPUs (AMD EPYC).", "PBEsol single point, with a search for lower electronic states, in our DFT code, 2 runs (108 atoms): 144 to 205 s each on 8 vCPUs (AMD EPYC).", "RPBE stresses of the perfect crystal, for its lattice, in our DFT code (1 atoms): 5 s on 16 vCPUs (AMD EPYC).", "RPBE single point, with a search for lower electronic states, in our DFT code, 2 runs (108 atoms): 247 to 379 s each on 8 vCPUs (AMD EPYC).", "r²SCAN relaxation in our DFT code, 10 runs (150 atoms): 11 to 41 s each on one H200.", "r²SCAN relaxation in our DFT code, 2 runs (150 atoms): 11 to 16 s each on one H100.", "r²SCAN relaxation in our DFT code (150 atoms): 212 s on 16 vCPUs (AMD EPYC).", "PBEsol single point, with a search for lower electronic states, in our DFT code, 2 runs (150 atoms): 725 to 1,067 s each on 16 vCPUs (Intel Xeon).", "RPBE single point, with a search for lower electronic states, in our DFT code, 2 runs (150 atoms): 758 to 923 s each on 16 vCPUs (AMD EPYC).", "PBEsol single point, with a search for lower electronic states, in our DFT code, 2 runs (150 atoms): 38 to 43 s each on one H200.", "RPBE single point, with a search for lower electronic states, in our DFT code, 2 runs (150 atoms): 35 to 47 s each on one H200."]}